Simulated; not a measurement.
{"reaction": "CuCl + H → Cu + HCl", "what": "Abstraction in the gas: H takes Cl from Cu.", "about": "One reaction of two uncharged molecules in the gas. The first is a precursor for atomic layer or chemical vapour deposition, a fragment of one or the product of its earlier exchanges, and the other a co-reactant, etchant, by-product or radical that it may meet. Such reactions run where doses overlap, and are only analogues of those on a surface. The reaction was listed by rule, so the same pair may react faster in another way, and its molecules may never have been made. Each is taken as a monomer, though some, such as BH3 and many of Al's, dimerise. Formulas show which atoms are joined, and no multiple bonds.", "method": {"program": "PySCF 2.15.1, in Gaussian basis sets with density fitting. Elements beyond Kr have scalar-relativistic core potentials, and lighter ones no relativity.", "search": "The learned potential OrbMol-v2 searched each molecule's shapes, conformers and spins. It sought the path from random guesses with the bonds half made, and by drawing the free molecules together, and followed each saddle down on both sides. Isomers of one complex are taken to interconvert freely.", "structures": "The lowest few forms of each molecule and the lowest path's saddles were relaxed in ωB97X-D3(BJ), in def2-TZVP with def2-SVP on C and H. So were that path's intermediates, and the reactants' complex and the deepest one where the potential binds them by over 34 kJ/mol, in one whole spin. That functional also gave the harmonic vibrations (by finite differences), the dipoles, the Mayer bond orders and the Hirshfeld charges, whose free atoms are spherical, spin-restricted Hartree–Fock ones.", "energies": "Single points on those structures in def2-TZVPD, with no counterpoise correction. ωB97M-V is the main method, and each molecule has the spin that is lowest in it. Open shells are unrestricted, and so is a singlet saddle, pair's complex or molecule with a partly filled d shell, where ωB97X-D3(BJ) finds that lower. Those states were tested for stability only in that functional, from which the others start. The d⁰ molecules of Cr, Ru and Os were tested too, unless a doubt says otherwise, but are taken as open shells only where all four functionals prefer that by 8 kJ/mol or more, since exact exchange favours it. Other singlet molecules are restricted and untested. r²SCAN has no exact exchange, and usually puts barriers too low. Spin–orbit coupling is left out, but for the levels of free O, OH and halogen atoms, which are from separate first-order PBE0 runs in our DFT code.", "CCSD(T)": "On restricted Hartree–Fock orbitals with a frozen core, in def2-TZVPP, plus MP2's change on going to def2-QZVPP. It isn't extrapolated to a complete basis. Transition metals' outer s and p shells, and the d shells of Ga to Br and In to I, are correlated in these valence bases with no counterpoise correction, which overbinds their saddles and complexes (by up to 26 kJ/mol, or 39%, in a few tests in MP2).", "thermal_terms": "Ideal gases at 1 bar, of rigid rotors with unscaled harmonic vibrations, each in one conformer. The entropy of modes under about 100 cm⁻¹ is damped by Grimme's formula. All the methods share these terms.", "rates": "Transition-state theory from the free reactants over each saddle, with Eckart's tunnelling. That is in series with their meeting, as hard spheres 5 Å across, and with the products' parting, by detailed balance with such a meeting (or for a single product, with its falling apart at kT/h). They're forward rates, in the limit of high pressure, with any complex in a steady state. An error of 10 kJ/mol changes one eightfold at 300 °C. The shared entropies' error can be tenfold too, and isn't in the spread."}, "known_errors": ["Against measurements on small molecules, ωB97M-V missed three of our five marks. Its reaction enthalpies are off by 7 kJ/mol on average (8%) in 27 cases with no transition metal, which passed, and by 20 (24%) in 14 with one, which missed. Its 16 rates of abstraction are off threefold on average, which passed. Its 12 other rates are off twentyfold, and their changes between like cases by 106%, which missed. The worst are its only two of transition metals: Ti(NMe2)4 with NH3 is ten million times too slow, for no known reason, and Fe(CO)4 with H2, which changes spin, 20,000 times too fast. Its 20 activation energies are off by 7 kJ/mol (42%), which missed. In that order CCSD(T), which lacks that Ti case, is off by 6%, 16%, elevenfold, eightfold and 21%. Four more cases have no calculated rate. Nearly all the rates are of silanes and germanes, and none is of Mo, W, Ru, Rh or Ir, nor of an exchange between centres, a silylation, an addition to an oxo or a transfer of O.", "In 47 random cases with a rate, most of them small, a separate search from other random starts gave one over ten times higher in 1 (2%), by 300,000 times, and over ten times lower in 2.", "DFT refines only the potential's lowest saddle for a stage, unless that fails. "], "molecules": {"CuCl": {"spin": "singlet", "reacting_bonds": ["Cu–Cl 2.08 Å, order 0.94"], "charges_e": ["Cu +0.42"], "dipole_D": 5.57, "symmetry_number": 1}, "H": {"spin": "doublet", "dipole_D": 0.0, "symmetry_number": 1}, "Cu": {"spin": "doublet", "dipole_D": 0.0, "symmetry_number": 1}, "HCl": {"spin": "singlet", "reacting_bonds": ["H–Cl 1.28 Å, order 0.99"], "dipole_D": 1.26, "symmetry_number": 1}}, "reaction_enthalpy_at_298_K_kJ_mol": {"ωB97M-V": -60.5, "PW6B95-D3(BJ)": -73.2, "PBE0-D3(BJ)": -70.1, "r²SCAN-D4": -62.5, "CCSD(T)": -62.8, "range": "12.7 kJ/mol, 19% of their mean size", "signs": "agree"}, "of_which_zero_point_kJ_mol": 15.5, "reaction_entropy_at_298_K_J_mol_K": 1.0, "ωB97M-V_reaction_free_energy_at_1_bar_kJ_mol": {"100 °C": -60.8, "200 °C": -60.7, "300 °C": -60.4, "400 °C": -60.0}, "paths": [{"whole_spin": "doublet", "tries": 192, "path": "The lowest found. A lower one may exist.", "stages": [{"saddle_between": "the reactants' complex and the products' complex, by descents in DFT", "imaginary_mode_cm-1": "1030i", "enthalpy_over_the_free_reactants_at_298_K_kJ_mol": {"ωB97M-V": -31.1, "PW6B95-D3(BJ)": -44.8, "PBE0-D3(BJ)": -48.2, "r²SCAN-D4": -76.4, "CCSD(T)": -36.2, "range": "45.3 kJ/mol, 96% of their mean size", "signs": "agree"}, "of_which_zero_point_kJ_mol": 7.6, "entropy_at_298_K_J_mol_K": -83.6, "parting": ["Cu–Cl 2.31 Å, order 0.57"], "forming": ["H–Cl 1.68 Å, order 0.38"], "other_bonds_between_the_two": ["Cu–H 1.58 Å, order 0.63"], "charge_on_the_first_reactants_atoms_e": 0.01, "spin_on_them": 0.84, "structure_Å": "Cu 0.00 0.00 0.00; Cl -1.21 1.89 -0.57; H 0.22 1.54 0.24"}], "lowest_complexes_found": [{"what": "the reactants' complex", "enthalpy_over_the_free_reactants_at_298_K_kJ_mol": {"ωB97M-V": -123.3, "PW6B95-D3(BJ)": -120.8, "PBE0-D3(BJ)": -124.0, "r²SCAN-D4": -149.7, "range": "28.9 kJ/mol, 22% of their mean size", "signs": "agree"}, "entropy_at_298_K_J_mol_K": -92.9, "parting": ["Cu–Cl 2.13 Å, order 0.93"], "forming": ["H–Cl 3.61 Å, order 0.05"], "other_bonds_between_the_two": ["Cu–H 1.48 Å, order 0.92"], "charge_on_the_first_reactants_atoms_e": 0.16, "spin_on_them": 0.83}]}], "rates": {"°C": [100, 200, 300, 400], "log10_rate_constant_cm3_per_molecule_and_s": {"ωB97M-V": [-8.7, -8.6, -8.6, -8.6], "PW6B95-D3(BJ)": [-8.7, -8.6, -8.6, -8.5], "PBE0-D3(BJ)": [-8.7, -8.6, -8.6, -8.5], "r²SCAN-D4": [-8.7, -8.6, -8.6, -8.5], "CCSD(T)": [-8.7, -8.6, -8.6, -8.6], "range": [0.0, 0.0, 0.0, 0.1]}, "ωB97M-V_log10_chance_per_collision": [0.0, 0.0, -0.1, -0.1], "ωB97M-V_limited_at_300_°C_by": "the reactants' meeting, so this is only a ceiling, and the need to line up can make the real rate far lower", "ωB97M-V_tunnelling_factor_at_the_highest_saddle": [1.0, 1.0, 1.0, 1.0]}, "doubts": ["Some of these results are doubtful; see the notes after them."], "notes_on_the_results": {"doubts": ["CCSD(T) is unsure for the doublet saddle, whose T1 diagnostic is 0.045.", "Its highest saddle lies below the free reactants in electronic energy, where transition-state theory overstates the rate. No barrier was sought on the way into the complex before it."]}, "run_times": ["search over shapes, conformers and spins, with the learned potential OrbMol-v2, 2 runs (2 atoms): 8 to 10 s each on 4 vCPUs (AMD EPYC).", "ωB97X-D3(BJ) relaxations and vibrations, and single points in four functionals, in PySCF, 2 runs (1 to 2 atoms): 8 to 22 s each on 16 vCPUs (AMD EPYC).", "ωB97X-D3(BJ) relaxations and vibrations, and single points in four functionals, in PySCF, 2 runs (1 to 2 atoms): 3 to 8 s each on 4 vCPUs (AMD EPYC).", "search for a reaction's path, with the learned potential OrbMol-v2, 2 runs (3 atoms): 47 to 49 s each on 16 vCPUs (AMD EPYC, Intel Xeon).", "ωB97X-D3(BJ) saddle search and vibrations, and single points in four functionals, in PySCF (3 atoms): 222 s on 4 vCPUs (AMD EPYC).", "ωB97X-D3(BJ) relaxation of a complex, its vibrations, and single points in four functionals, in PySCF (3 atoms): 93 s on 4 vCPUs (AMD EPYC).", "CCSD(T) in a triple-zeta basis, and MP2 in that and a quadruple-zeta one, in PySCF, 5 runs (1 to 3 atoms): 2 to 252 s each on 4 vCPUs (AMD EPYC)."]}